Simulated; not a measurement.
{"material": "Fm-3m Na₂O(110) on F-43m GaP(110)", "family": "junctions of semiconductors and insulators", "design": {"substrate": "GaP", "film": "Na2O", "fit": 1}, "method": "One abrupt interface between two stoichiometric slabs in vacuum, at 0 K, with the film strained to the substrate. Indices are on the axes of each space group's standard setting. Each crystal was relaxed beforehand in r²SCAN+rVV10 in VASP. The learned potential PET-MAD ranked its faces and endings, and with D3 chose the arrangement, and but for magnetic metals and some other magnets set the film's thinning and inner displacements and each slab's far face, which DFT holds as they are. r²SCAN+rVV10 in our DFT code (PAW, 480 eV, dipole correction) relaxed up to 6 Å on each side of the interface, and the same atoms of each slab alone, for up to three pairs of endings. The values are those of the pair with the highest work of separation less the cost of its two cuts, which is the potential's less what the bare slabs gain in DFT. Band edges are those of the unstrained bulk crystals in HSE06, plus any spin–orbit shift from r²SCAN in VASP, lined up by the atoms' potentials in each slab's middle, and followed to the interface along any field there.", "check_against_measurements": {"summary": "The valence offsets were compared with published measurements on 103 pairs, whatever face was measured, and the conduction offsets on 40, many of them derived from measured gaps. They were 0.91 and 0.93 eV off (root mean square). Half of the valence offsets were within 0.38 eV, but 19 missed by over 1 eV, and the worst by 3.9 eV. Sorted afterwards, those with a face that is said to be made neutral by a partly filled plane, or with a warning of a field, did no better than predicting no change, and those with a gap of over 6 eV were about 1.2 eV off. The work and the dipole are unchecked. About a fifth of the library was added after this comparison: most of its magnets, ordered alloys and semimetals, every crystal of over 24 atoms, and those with Pr, Nd or a noble gas.", "properties": {"valence offset": {"bar": "missed, with a mean error in a change of 0.92 eV, against a bar of 0.35 and 1.76 for predicting no change", "least_change_taken_as_resolved": "0.95 eV"}, "conduction offset": {"bar": "missed, with a mean error in a change of 0.70 eV, against a bar of 0.35 and 1.42 for predicting no change", "least_change_taken_as_resolved": "0.95 eV"}}}, "known_limit": "Our DFT code often warns that a k-mesh, which is shifted off Γ, lacks the crystal's symmetry. For 107 bulk crystals with that warning, the HSE06 gaps were within 0.1 eV of VASP's. Its effect on the slabs is untested.", "warnings": ["Nothing tests how far the two crystals would react in time, or whether this interface could be grown. Other faces, endings or oxygen contents can give very different values."], "substrate": {"formula": "GaP", "space_group": "F-43m", "lattice_lengths_A": [5.434, 5.434, 5.434], "face": "(110)", "cells_in_the_ending": 1, "outer_planes_before_relaxing": "GaP, GaP at 1.9 Å", "on_the_relaxed_bare_face": "each element's outermost atom lies at a depth of 0.0 Å for P and 0.6 Å for Ga", "hse06_gap_eV": 2.21, "r2scan_rvv10_gap_without_spin_orbit_coupling_eV": 1.79, "spin_orbit_coupling_included": true, "bare_ionisation_energy_eV": 5.75, "bare_electron_affinity_eV": 3.54}, "film": {"formula": "Na2O", "space_group": "Fm-3m", "lattice_lengths_A": [5.461, 5.461, 5.461], "face": "(110)", "cells_in_the_ending": 1, "outer_planes_before_relaxing": "Na₂O, Na₂O at 1.9 Å", "on_the_relaxed_bare_face": "each element's outermost atom lies at a depth of 0.0 Å for Na and 0.2 Å for O", "note": "The lattice lengths are the unstrained crystal's, and the bare levels the strained film's.", "hse06_gap_eV": 3.59, "r2scan_rvv10_gap_without_spin_orbit_coupling_eV": 2.64, "spin_orbit_coupling_included": false, "bare_ionisation_energy_eV": 4.86, "bare_electron_affinity_eV": 1.27}, "fit": "1 cell of Na₂O(110) on 1 of GaP(110), with [1-10] along [1-10], in 20.9 Å² and 50 atoms; the film is strained by −0.5% and −0.5% in the plane and +0.4% along its normal", "values": {"valence_offset_eV": -2.65, "conduction_offset_eV": -1.27, "work_of_separation_J_per_m2": 1.6, "shortest_distance_across_A": 1.96, "interface_dipole_eV": -3.54, "alignment": "staggered (type II), with the lower conduction edge in Na₂O and the higher valence edge in GaP"}, "standard_errors": {}, "definitions": {"valence_offset_eV": "The film's valence edge less the substrate's.", "conduction_offset_eV": "The film's conduction edge less the substrate's.", "work_of_separation_J_per_m2": "The energy to part the interface into two relaxed slabs, with the film still strained.", "shortest_distance_across_A": "The shortest distance between an atom of the substrate and one of the film.", "interface_dipole_eV": "How far joining raises the film's levels against the substrate's, from where a common vacuum level puts them."}, "search": ["the learned potential PET-MAD, with D3's dispersion, relaxed 32 placings, and has a work of separation of 1.81 J/m² for this one", "GaP ends, before relaxing and in one cell of its face, in GaP, GaP at 1.9 Å", "Na₂O ends, before relaxing and in one cell of its face, in Na₂O, Na₂O at 1.9 Å"], "other_endings": [], "bonding": "shortest distance across 1.96 Å (O–Ga, the film's atom first); contacts within 1.17 times their covalent radii and 0.7 Å of both atoms' shortest: O–Ga 4.8 per nm² at 1.96 Å, Na–P 9.6 per nm² at 2.57–2.68 Å", "structure": {"cell_A": [[3.843, 0.0, 0.0], [0.0, 5.434, 0.0], [0.0, 0.0, 50.4]], "symbols": "Ga P Ga P Ga P Ga P Ga P Ga P Ga P Ga P Ga P Ga P Na Na O Na Na O Na Na O Na Na O Na Na O Na Na O Na Na O Na Na O Na Na O Na Na O", "substrate_atoms": 20, "positions_from_the_learned_potential_A": [[1.92, 2.34, 7.35], [3.84, 1.2, 6.75], [3.84, 0.0, 8.8], [1.92, 4.08, 8.89], [1.92, 2.7, 10.82], [3.84, 1.34, 10.78], [0.0, 0.0, 12.71], [1.92, 4.08, 12.71], [1.92, 2.72, 14.64], [0.0, 1.36, 14.64], [0.0, 0.0, 16.56], [1.92, 4.08, 16.56], [1.92, 2.72, 18.48], [0.0, 1.36, 18.48], [3.84, 0.01, 20.44], [1.92, 4.09, 20.36], [1.93, 2.71, 22.24], [0.0, 1.36, 22.37], [3.84, 5.32, 24.29], [1.92, 4.02, 24.13], [0.0, 1.88, 43.65], [0.0, 4.4, 43.65], [1.92, 3.14, 43.49], [1.92, 4.5, 41.67], [1.92, 1.78, 41.67], [0.0, 0.42, 41.75], [0.0, 1.78, 39.75], [0.0, 4.5, 39.75], [1.92, 3.14, 39.73], [1.92, 4.5, 37.82], [1.92, 1.78, 37.82], [0.0, 0.42, 37.82], [0.0, 1.78, 35.89], [0.0, 4.5, 35.89], [1.92, 3.14, 35.89], [1.92, 4.5, 33.95], [1.92, 1.78, 33.95], [0.0, 0.42, 33.95], [0.0, 1.78, 32.01], [0.0, 4.5, 32.01], [1.92, 3.14, 32.01], [1.92, 4.52, 30.15], [1.92, 1.8, 30.06], [0.0, 0.42, 30.03], [3.84, 1.77, 28.06], [3.84, 4.38, 28.3], [1.92, 3.15, 28.16], [1.92, 4.79, 26.59], [1.92, 1.96, 25.86], [3.84, 0.56, 26.1]], "relaxed_positions_A": [[1.92, 2.34, 7.35], [3.84, 1.2, 6.75], [3.84, 0.0, 8.8], [1.92, 4.08, 8.89], [1.92, 2.7, 10.82], [3.84, 1.34, 10.78], [0.0, 0.0, 12.71], [1.92, 4.08, 12.71], [1.92, 2.72, 14.64], [0.0, 1.36, 14.64], [0.0, 0.0, 16.56], [1.92, 4.08, 16.56], [1.92, 2.72, 18.48], [0.0, 1.36, 18.48], [3.84, 0.01, 20.43], [1.92, 4.09, 20.36], [1.92, 2.7, 22.23], [-0.0, 1.35, 22.39], [3.84, 5.3, 24.3], [1.92, 4.01, 24.14], [0.0, 1.97, 43.8], [0.0, 4.49, 43.81], [1.92, 3.23, 43.65], [1.92, 4.59, 41.82], [1.92, 1.87, 41.82], [-0.0, 0.51, 41.91], [-0.0, 1.87, 39.91], [0.0, 4.59, 39.91], [1.92, 3.23, 39.89], [1.92, 4.59, 37.98], [1.92, 1.87, 37.98], [-0.0, 0.51, 37.98], [-0.0, 1.87, 36.04], [-0.0, 4.59, 36.04], [1.92, 3.23, 36.04], [1.92, 4.59, 34.1], [1.92, 1.87, 34.1], [-0.0, 0.51, 34.1], [-0.0, 1.87, 32.17], [-0.0, 4.59, 32.17], [1.92, 3.23, 32.17], [1.92, 4.6, 30.28], [1.92, 1.88, 30.17], [-0.0, 0.52, 30.19], [3.84, 1.91, 28.06], [3.84, 4.54, 28.4], [1.92, 3.27, 28.33], [1.92, 4.7, 26.62], [1.92, 1.81, 25.69], [3.84, 0.53, 26.15]], "largest_force_eV_per_A": 0.039}, "run_times": ["structure search with the learned potential PET-MAD and D3 (50 atoms): 182 s on 16 vCPUs (AMD EPYC).", "r²SCAN+rVV10 potentials and edges of a bulk crystal in our DFT code, 2 runs (2 to 3 atoms): 3 to 9 s each on 16 vCPUs (AMD EPYC).", "HSE06 band edges of a bulk crystal in our DFT code, 2 runs (2 to 3 atoms): 6 to 8 s each on 16 vCPUs (Intel Xeon).", "r²SCAN+rVV10 relaxation of a slab in our DFT code, 3 runs (20 to 50 atoms): 13 to 107 s each on 16 vCPUs (AMD EPYC, Intel Xeon).", "r²SCAN+rVV10 single point of a slab in our DFT code, 3 runs (20 to 50 atoms): 10 to 28 s each on 16 vCPUs (AMD EPYC)."]}